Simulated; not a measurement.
{"property": "energy of slip along a plane", "host": "AlAs", "host_structure": "zinc-blende", "slip": "slip by 1/2[1 -1 0] on (1 1 1), in the shuffle set", "condition": "+2% of biaxial strain", "series": ["The slip by 1/2[1 -1 0] on (1 1 1), in the shuffle set in zinc-blende AlAs, by biaxial strain"], "definition": "It's the generalised stacking-fault energy: the excess over the perfect crystal, for each unit of area, as the crystal above a plane slips on that below. Its highest value is the unstable fault energy, and isn't a dislocation's Peierls barrier. On the straight path the atoms and the cell relax only along the normal. Its second half mirrors its first. On the free path they also relax sideways, at right angles to the vector. No atom relaxes along the vector, and the plane keeps its smallest cell, so a lower route may exist. The strain lies in the fault's plane, and the crystal is free along the normal.", "method": "r²SCAN, with plane waves and PAW, in a leaning periodic cell of 14 atoms with no vacuum, and one slip plane in its 23 Å. The learned potential PET-MAD mapped 165 shifts, up to 1.4 Å to either side of the straight path, in the unstrained neutral crystal. Its lowest route gave the free path's starts. The plane waves faded out smoothly about a cutoff of 390 eV, with Gaussian smearing of 0.05 eV, and energies are taken to zero width. It was relaxed on 7×7×1 k-points, and its energy is on 11×11×1. The DFT code's search for lower electronic states ran on each final structure, and included magnetic ones. HSE06, PBEsol and LDA repeated the highest points as single points on r²SCAN's structures, at 300, 300 and 300 eV. The structures were scaled by 0.999 for PBEsol and 0.991 for LDA, which brings the pure host to that functional's own volume. HSE06 took the coarser mesh, and its energies add r²SCAN's change from that to the finer one. There is no spin–orbit coupling, and no vibration or temperature. Neighbours are listed out to 3.00 Å, or to 1.22 times the nearest one's distance if that is more.", "known_errors": "The energy of slip hasn't been checked against measurements. Cells half as long again moved six curves' tops by 0.3% on average. A search on a wider grid, with about four times the points, found no lower unbroken path for any of 20 curves drawn at random. The effect of strain or of carriers hasn't been checked against measurements.", "geometry_r2SCAN": {"vector_in_the_printed_cells_ang": [2.048, -3.547, 0.0], "its_length_ang": 4.096, "gap_between_the_atomic_planes_ang": 2.462}, "straight_path": {"highest_energy_mJ_per_m2": {"r2SCAN": 1315, "HSE06": 1301, "PBEsol": 1090, "LDA": 1129}, "agreement": "The methods agree on the sign. They span 225, or 19% of their mean size.", "its_share_of_the_vector": 0.5, "steepest_slope_r2SCAN_GPa": 10.75, "curve_r2SCAN": {"share_of_the_vector": [0.071, 0.143, 0.214, 0.286, 0.357, 0.429, 0.5], "energy_mJ_per_m2": [39.9, 163, 367, 642, 953, 1213, 1315], "restoring_stress_GPa": [2.79, 5.61, 8.31, 10.36, 10.4, 6.69, 0.0], "expansion_along_the_normal_ang": [0.0, 0.0, -0.01, -0.01, 0.0, 0.02, 0.03], "gap_on_the_mesh_eV": [1.94, 1.84, 1.68, 1.48, 1.25, 1.04, 0.95], "shortest_distance_across_the_plane_ang": ["Al–As 2.47", "Al–As 2.49", "Al–As 2.54", "Al–As 2.61", "Al–As 2.73", "Al–As 2.89", "Al–As 3.07"]}, "at_the_highest_point_r2SCAN": {"on_the_coarser_mesh_mJ_per_m2": 1329, "nearest_inequivalent_atoms": [{"element": "Al", "height_ang": -4.5, "neighbours_ang": "1 As at 2.477, 3 As at 2.491", "bader_charge_e": 2.07}, {"element": "As", "height_ang": -2.03, "neighbours_ang": "1 Al at 2.477, 3 Al at 2.524", "bader_charge_e": -2.0}, {"element": "Al", "height_ang": -1.15, "neighbours_ang": "3 As at 2.524, 2 As at 3.074", "bader_charge_e": 1.89}, {"element": "As", "height_ang": 1.15, "neighbours_ang": "3 Al at 2.521, 2 Al at 3.074", "bader_charge_e": -1.92}, {"element": "Al", "height_ang": 2.02, "neighbours_ang": "1 As at 2.463, 3 As at 2.521", "bader_charge_e": 2.04}, {"element": "As", "height_ang": 4.48, "neighbours_ang": "1 Al at 2.463, 3 Al at 2.490", "bader_charge_e": -2.07}], "cell_ang": [[4.096, 0.0, 0.0], [2.048, 3.547, 0.0], [-1.024, -0.591, 22.763]], "atoms_ang": ["As 2.048 1.182 1.215", "Al 4.096 2.365 1.999", "As 4.096 2.365 4.464", "Al 0.000 0.000 5.246", "As 0.000 0.000 7.723", "Al 2.048 1.182 8.604", "As 5.120 2.956 10.896", "Al 1.024 0.591 11.770", "As 1.024 0.591 14.233", "Al 3.072 1.774 15.014", "As 3.072 1.774 17.479", "Al 5.120 2.956 18.264", "As 5.120 2.956 20.728", "Al 1.024 0.591 21.513"]}}, "free_path": {"highest_energy_mJ_per_m2": {"r2SCAN": 1203, "HSE06": 1187, "PBEsol": 976, "LDA": 1011}, "agreement": "The methods agree on the sign. They span 227, or 21% of their mean size.", "its_share_of_the_vector": 0.5, "curve_r2SCAN": {"share_of_the_vector": [0.071, 0.143, 0.214, 0.286, 0.357, 0.429, 0.5, 0.571, 0.643, 0.714, 0.786, 0.857, 0.929], "energy_mJ_per_m2": [39.8, 161, 357, 614, 893, 1117, 1203, 1117, 893, 614, 357, 161, 39.8], "restoring_stress_GPa": [2.78, 5.47, 7.87, 9.49, 9.15, 5.67, 0.0, -5.67, -9.15, -9.48, -7.87, -5.47, -2.78], "expansion_along_the_normal_ang": [0.0, 0.0, -0.02, -0.04, -0.06, -0.06, -0.06, -0.06, -0.06, -0.04, -0.02, 0.0, 0.0], "move_to_the_side_ang": [-0.01, -0.08, -0.17, -0.26, -0.37, -0.48, -0.52, -0.48, -0.37, -0.26, -0.17, -0.08, -0.01], "gap_on_the_mesh_eV": [1.94, 1.84, 1.69, 1.48, 1.24, 1.09, 0.98, 1.09, 1.24, 1.48, 1.69, 1.84, 1.94], "shortest_distance_across_the_plane_ang": ["Al–As 2.47", "Al–As 2.49", "Al–As 2.53", "Al–As 2.60", "Al–As 2.70", "Al–As 2.85", "Al–As 3.04", "Al–As 2.85", "Al–As 2.70", "Al–As 2.60", "Al–As 2.53", "Al–As 2.49", "Al–As 2.47"]}, "at_the_highest_point_r2SCAN": {"on_the_coarser_mesh_mJ_per_m2": 1217, "nearest_inequivalent_atoms": [{"element": "Al", "height_ang": -4.44, "neighbours_ang": "1 As at 2.473, 2 As at 2.490, 1 As at 2.495", "bader_charge_e": 2.07}, {"element": "As", "height_ang": -1.97, "neighbours_ang": "1 Al at 2.466, 1 Al at 2.473, 2 Al at 2.545", "bader_charge_e": -2.01}, {"element": "Al", "height_ang": -1.11, "neighbours_ang": "1 As at 2.466, 2 As at 2.545", "bader_charge_e": 1.92}, {"element": "As", "height_ang": 1.11, "neighbours_ang": "1 Al at 2.490, 2 Al at 2.546, 2 Al at 3.035", "bader_charge_e": -1.94}, {"element": "Al", "height_ang": 2.0, "neighbours_ang": "1 As at 2.460, 1 As at 2.490, 2 As at 2.546", "bader_charge_e": 2.04}, {"element": "As", "height_ang": 4.46, "neighbours_ang": "1 Al at 2.460, 3 Al at 2.491", "bader_charge_e": -2.08}], "cell_ang": [[4.096, 0.0, 0.0], [2.048, 3.547, 0.0], [-1.475, -0.851, 22.672]], "atoms_ang": ["As 2.192 1.266 1.266", "Al 4.240 2.448 2.051", "As 4.256 2.457 4.514", "Al 0.163 0.094 5.300", "As 0.022 0.013 7.767", "Al 2.022 1.167 8.633", "As 4.781 2.760 10.844", "Al 0.651 0.376 11.734", "As 0.710 0.410 14.194", "Al 2.757 1.592 14.976", "As 2.759 1.593 17.440", "Al 4.807 2.775 18.225", "As 4.811 2.777 20.689", "Al 0.715 0.413 21.474"]}}, "perfect_crystal_r2SCAN": {"space_group": "F-43m (216)", "unstrained_cell_to_which_the_indices_refer": {"a_ang": 5.679, "b_ang": 5.679, "c_ang": 5.679, "alpha": 90.0, "beta": 90.0, "gamma": 90.0}, "bulk_modulus_at_fixed_shape_and_sites_GPa": 76, "unstrained_gap_eV": 1.81, "stress_xx_yy_zz_GPa_tension_positive": [3.2, 3.2, 0.0], "atoms": [{"element": "As", "neighbours_ang": "1 Al at 2.462, 3 Al at 2.492", "bader_charge_e": -2.08}, {"element": "Al", "neighbours_ang": "1 As at 2.462, 3 As at 2.492", "bader_charge_e": 2.08}]}, "run_times": ["r²SCAN relaxation of the perfect crystal, in the DFT code (2 atoms): 7 s on 8 vCPUs (AMD EPYC).", "a search of paths of slip on the learned potential PET-MAD (8 atoms): 29 s on 16 vCPUs (AMD EPYC).", "r²SCAN single points of the perfect crystal, in the DFT code (14 atoms): 160 s on 8 vCPUs (Intel Xeon).", "r²SCAN relaxations and single points along a slip, in the DFT code, 3 runs (14 atoms): 76 to 830 s each on 16 vCPUs (AMD EPYC 9755).", "HSE06 single points on r²SCAN's structures, in the DFT code (14 atoms): 248 s on 16 vCPUs (AMD EPYC 9755).", "PBEsol search for the perfect crystal's volume, in the DFT code (2 atoms): 4 s on 8 vCPUs (AMD EPYC).", "PBEsol single points on r²SCAN's structures, in the DFT code (14 atoms): 90 s on 16 vCPUs (Intel Xeon).", "LDA search for the perfect crystal's volume, in the DFT code (2 atoms): 10 s on 8 vCPUs (Intel Xeon).", "LDA single points on r²SCAN's structures, in the DFT code (14 atoms): 36 s on 16 vCPUs (Intel Xeon 6975P-C)."]}